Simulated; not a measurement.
{"material": "P4₁32 Ta₃Al₂C(100) on Ia-3 Sc₂O₃(100)", "family": "metals on semiconductors and insulators", "design": {"substrate": "Sc2O3", "film": "Ta3Al2C", "fit": 1}, "method": "One abrupt interface between two stoichiometric slabs in vacuum, at 0 K, with the film strained to the substrate. Indices are on the axes of each space group's standard setting. Each crystal was relaxed beforehand in r²SCAN+rVV10 in VASP. The learned potential PET-MAD ranked its faces and endings, and with D3 chose the arrangement, and but for magnetic metals and some other magnets set the film's thinning and inner displacements and each slab's far face, which DFT holds as they are. r²SCAN+rVV10 in our DFT code (PAW, 480 eV, dipole correction) relaxed up to 6 Å on each side of the interface, and the same atoms of each slab alone, for up to three pairs of endings. The values are those of the pair with the highest work of separation less the cost of its two cuts, which is the potential's less what the bare slabs gain in DFT. Band edges are those of the unstrained bulk crystals in HSE06, plus any spin–orbit shift from r²SCAN in VASP, lined up by the atoms' potentials in each slab's middle, and followed to the interface along any field there.", "check_against_measurements": {"summary": "The barriers were compared with published measurements on 249 pairs, whatever face was measured and with a pair's two barriers related by its measured gap, and were 0.45 eV off for electrons and 0.53 for holes (root mean square), with the largest misses on wide gaps. Their differences between two substrates under one metal beat predicting none, though for electrons only narrowly without the gaps of over 5 eV, but those between two metals on one substrate didn't: they were 0.44 eV off against 0.38, though 70% of those measured at 0.2 eV or more had the right sign. The works were compared with those of 62 pairs, mostly from liquid drops on ceramics or glass and then raised by 28% (the median by which the solid metals' calculated surface energies exceed their liquids' measured surface tensions), and were 0.76 J/m² too high on average, most of all on nitrides, SiC and diamond, and their differences were worse than predicting none (1.04 against 0.54 J/m²). The dipole is unchecked. Where two metals' barriers were calculated to differ by 0.65 eV or more, the measured difference was typically a third of that, so a ranking of metals is the calculation's, and may not hold in real contacts. The 25 electron barriers that were calculated at 0.6 eV or less, with 1.5 eV or more for holes, were 0.5 eV too low on average. About a fifth of the library was added after this comparison: most of its magnets, ordered alloys and semimetals, every crystal of over 24 atoms, and those with Pr, Nd or a noble gas. Eleven electron barriers with those metals, seven of them Cr's, were then 0.77 eV off, or 0.43 without Cr on BN, which was 2.2 eV too low. Three more were stopped unfinished.", "properties": {"electron barrier": {"bar": "missed, with an error in a change of substrate of 0.63 eV, against a bar of 0.40 and 1.31 for predicting no change", "least_change_taken_as_resolved": "0.65 eV"}, "hole barrier": {"bar": "missed, with an error in a change of substrate of 0.80 eV, against a bar of 0.40 and 1.71 for predicting no change", "least_change_taken_as_resolved": "0.8 eV"}}, "failed": {"a barrier's change between two metals on one substrate": "an error of 0.44 eV, against a bar of 0.40 and 0.38 for predicting no change", "work of separation": "an error in a change of 1.04 J/m², against a bar of 0.45 and 0.54 for predicting no change"}}, "known_limit": "Against measurements of liquid metals on crystals with a gap, this method's works of separation did worse than predicting no change. They are those of ideal, clean faces, and can be many times the measured ones, above all on diamond, SiC and nitrides.", "warnings": ["Only those faces of Sc₂O₃ that have small cells were tried, so it may have one of lower energy.", "Nothing tests how far the two crystals would react in time, or whether this interface could be grown. Other faces, endings or oxygen contents can give very different values."], "caution": "Some of these results are doubtful; see the notes after them.", "substrate": {"formula": "Sc2O3", "space_group": "Ia-3", "lattice_lengths_A": [9.841, 9.841, 9.841], "face": "(100)", "cells_in_the_ending": 1, "outer_planes_before_relaxing": "O₂, Sc₂ at 1.2 Å, Sc₂ at 1.5 Å, O₆ at 2.3 Å (the cut goes through a plane of O₈, and leaves it partly filled, with O₂)", "on_the_relaxed_bare_face": "each element's outermost atom lies at a depth of 0.0 Å for O and 1.1 Å for Sc", "hse06_gap_eV": 5.69, "r2scan_rvv10_gap_without_spin_orbit_coupling_eV": 4.42, "spin_orbit_coupling_included": false, "bare_ionisation_energy_eV": 7.9, "bare_electron_affinity_eV": 2.22}, "film": {"formula": "Ta3Al2C", "space_group": "P4_132", "lattice_lengths_A": [7.043, 7.043, 7.043], "face": "(100)", "cells_in_the_ending": 1, "outer_planes_before_relaxing": "TaAl, TaC at 0.6 Å, TaAl at 1.0 Å, TaAl at 1.8 Å", "on_the_relaxed_bare_face": "each element's outermost atom lies at a depth of 0.0 Å for Al, 0.0 Å for Ta and 0.5 Å for C", "note": "The lattice lengths are the unstrained crystal's, and the bare levels the strained film's.", "bare_work_function_eV": 4.08}, "fit": "2 cells of Ta₃Al₂C(100) on 1 of Sc₂O₃(100), with [011] along [001], in 96.9 Å² and 244 atoms; the film is strained by −1.2% and −1.2% in the plane and +1.1% along its normal", "values": {"electron_barrier_eV": 1.29, "hole_barrier_eV": 4.4, "work_of_separation_J_per_m2": 2.25, "shortest_distance_across_A": 1.9, "interface_dipole_eV": 0.57}, "standard_errors": {"work_of_separation_J_per_m2": 0.06, "electron_barrier_eV": 0.23, "hole_barrier_eV": 0.23, "interface_dipole_eV": 1.16, "shortest_distance_across_A": 0.05}, "definitions": {"electron_barrier_eV": "The substrate's conduction edge less the Fermi level.", "hole_barrier_eV": "The Fermi level less the substrate's valence edge.", "work_of_separation_J_per_m2": "The energy to part the interface into two relaxed slabs, with the film still strained.", "shortest_distance_across_A": "The shortest distance between an atom of the substrate and one of the film.", "interface_dipole_eV": "How far joining raises the film's levels against the substrate's, from where a common vacuum level puts them.", "standard_errors": "Rough allowances for tied endings, a field in a slab, charge in r²SCAN's bands or a semimetal's gap on the k-mesh. They aren't statistical, and leave out the method's own error."}, "search": ["the learned potential PET-MAD, with D3's dispersion, relaxed 108 placings of 6 pairs of endings, and has a work of separation of 2.49 J/m² for this one", "Sc₂O₃ ends, before relaxing and in one cell of its face, in O₂, Sc₂ at 1.2 Å, Sc₂ at 1.5 Å, O₆ at 2.3 Å (the cut goes through a plane of O₈, and leaves it partly filled, with O₂)", "Ta₃Al₂C ends, before relaxing and in one cell of its face, in TaAl, TaC at 0.6 Å, TaAl at 1.0 Å, TaAl at 1.8 Å", "Ta₃Al₂C is chiral, and the search may have laid it in either hand"], "other_endings": ["in the same DFT with Sc₂O₃ ending in O, Sc₂ at 1.2 Å, Sc₂ at 1.5 Å, O₇ at 2.3 Å (the cut goes through a plane of O₈, and leaves it partly filled, with O) and Ta₃Al₂C ending in TaC, TaAl at 0.5 Å, TaAl at 1.3 Å, TaC at 1.8 Å, which ranks 0.10 J/m² behind: electron barrier 1.57 eV, hole barrier 4.12 eV, dipole +2.11 eV and work of separation 2.19 J/m², with a bare ionisation energy of 6.22 eV for Sc₂O₃, a bare work function of 4.21 eV for Ta₃Al₂C and Ta–O nearest across (its joined cell's furthest atom, of O, moved 1.95 Å; less sure, for a field in a slab, a rearranged joined cell and the start of a reaction or of mixing)", "in the same DFT with Sc₂O₃ ending in O, Sc₂ at 1.2 Å, Sc₂ at 1.5 Å, O₇ at 2.3 Å (the cut goes through a plane of O₈, and leaves it partly filled, with O) and Ta₃Al₂C ending in TaAl, TaAl at 0.9 Å, TaC at 1.4 Å, TaAl at 1.8 Å, which ranks 0.18 J/m² behind: electron barrier 0.83 eV, hole barrier 4.85 eV, dipole +2.89 eV and work of separation 2.13 J/m², with a bare ionisation energy of 6.22 eV for Sc₂O₃, a bare work function of 4.25 eV for Ta₃Al₂C and Al–O nearest across (its joined cell's furthest atom, of O, moved 2.23 Å; less sure, for a field in a slab and a rearranged joined cell)", "another pair of endings ties with the first, in this ranking or in the potential's alone, so its values could have come first"], "bonding": "shortest distance across 1.90 Å (Al–O, the film's atom first); contacts within 1.17 times their covalent radii and 0.7 Å of both atoms' shortest: Al–O 1.0 per nm² at 1.90 Å, Ta–O 6.2 per nm² at 1.96–2.23 Å, C–Sc 2.1 per nm² at 2.32–2.33 Å, Ta–Sc 2.1 per nm² at 2.91–3.04 Å, Al–Sc 2.1 per nm² at 2.93–3.12 Å", "structure": {"cell_A": [[9.841, 0.0, 0.0], [0.0, 9.841, 0.0], [0.0, 0.0, 48.0]], "symbols": "O O Sc Sc Sc Sc O O O O O O O O O O Sc Sc Sc Sc Sc Sc Sc Sc O O O O O O O O O O O O Sc Sc Sc Sc Sc Sc Sc Sc O O O O O O O O O O O O Sc Sc Sc Sc Sc Sc Sc Sc O O O O O O O O O O O O Sc Sc Sc Sc Sc Sc Sc Sc O O O O O O O O O O O O Sc Sc Sc Sc Sc Sc Sc Sc O O O O O O O O O O O O Sc Sc Sc Sc Sc Sc Sc Sc O O O O O O O O O O O O Sc Sc Sc Sc Sc Sc Sc Sc O O O O O O O O O O Sc Sc Sc Sc O O Ta Al Ta C Al Ta Ta Al Ta C Al Ta Ta Al Ta C Al Ta Ta Al Ta C Al Ta Ta Al Ta C Al Ta Ta Al Ta C Al Ta Ta Al Ta C Al Ta Ta Al Ta C Al Ta Ta Al Ta C Al Ta Ta Al Ta C Al Ta Ta Al Ta C Al Ta Ta Al Ta C Al Ta Ta Al Ta C Al Ta Ta Al Ta C Al Ta", "substrate_atoms": 160, "positions_from_the_learned_potential_A": [[8.49, 6.12, 7.33], [6.27, 3.73, 7.33], [5.44, 2.52, 8.49], [9.33, 7.32, 8.49], [2.46, 0.0, 8.9], [7.38, 4.93, 8.45], [1.29, 8.14, 9.18], [8.74, 3.51, 9.48], [6.02, 6.34, 9.48], [3.63, 1.71, 9.18], [8.37, 8.75, 9.48], [6.4, 1.09, 9.48], [6.05, 3.67, 10.0], [1.22, 0.99, 9.98], [8.71, 6.17, 10.0], [3.7, 8.85, 9.99], [7.26, 7.45, 10.65], [7.51, 2.39, 10.65], [2.5, 2.33, 10.85], [2.43, 7.51, 10.85], [5.04, 0.36, 10.76], [9.57, 4.61, 10.87], [9.73, 9.48, 10.76], [5.19, 5.23, 10.87], [8.82, 1.15, 11.74], [3.82, 3.74, 11.68], [5.95, 8.69, 11.74], [1.11, 6.1, 11.68], [3.43, 1.07, 12.06], [1.5, 8.77, 12.06], [6.5, 6.04, 12.14], [8.26, 3.8, 12.14], [3.78, 6.43, 11.99], [6.12, 1.5, 12.19], [8.65, 8.34, 12.19], [1.14, 3.41, 11.99], [2.46, 4.92, 12.8], [7.38, 9.84, 12.89], [9.48, 2.45, 13.22], [0.32, 7.38, 13.21], [5.28, 7.4, 13.22], [4.6, 2.46, 13.21], [7.38, 4.92, 13.62], [2.46, 0.0, 13.59], [6.09, 3.4, 14.28], [3.75, 8.32, 14.28], [1.17, 1.52, 14.28], [8.67, 6.44, 14.28], [6.44, 8.78, 14.38], [8.32, 1.07, 14.38], [3.4, 3.85, 14.38], [1.52, 5.99, 14.38], [1.07, 8.67, 14.74], [5.99, 6.09, 14.74], [3.85, 1.17, 14.74], [8.78, 3.75, 14.74], [2.46, 2.46, 15.67], [2.46, 7.38, 15.67], [7.38, 7.38, 15.67], [7.38, 2.46, 15.67], [0.0, 5.27, 15.67], [4.92, 9.49, 15.67], [4.92, 4.57, 15.67], [0.0, 0.35, 15.67], [3.85, 6.09, 16.61], [8.78, 8.67, 16.61], [1.07, 3.75, 16.61], [5.99, 1.17, 16.61], [8.32, 5.99, 16.96], [6.44, 3.85, 16.96], [1.52, 1.07, 16.96], [3.4, 8.78, 16.96], [8.67, 1.52, 17.07], [1.17, 6.44, 17.07], [3.75, 3.4, 17.07], [6.09, 8.32, 17.07], [7.38, 0.0, 17.78], [2.46, 4.92, 17.78], [4.57, 7.38, 18.13], [5.27, 2.46, 18.13], [0.35, 2.46, 18.13], [9.49, 7.38, 18.13], [2.46, 0.0, 18.49], [7.38, 4.92, 18.49], [1.17, 8.32, 19.2], [8.67, 3.4, 19.2], [6.09, 6.44, 19.2], [3.75, 1.52, 19.2], [1.52, 3.85, 19.3], [3.4, 5.99, 19.3], [8.32, 8.78, 19.3], [6.44, 1.07, 19.3], [5.99, 3.75, 19.66], [1.07, 1.17, 19.66], [8.78, 6.09, 19.66], [3.85, 8.67, 19.66], [7.38, 7.38, 20.59], [7.38, 2.46, 20.59], [2.46, 2.46, 20.59], [2.46, 7.38, 20.59], [4.92, 0.35, 20.59], [0.0, 4.57, 20.59], [0.0, 9.49, 20.59], [4.92, 5.27, 20.59], [8.78, 1.17, 21.53], [3.85, 3.75, 21.53], [5.99, 8.67, 21.53], [1.07, 6.09, 21.53], [3.4, 1.07, 21.88], [1.52, 8.78, 21.88], [6.44, 5.99, 21.88], [8.32, 3.85, 21.88], [3.75, 6.44, 21.99], [6.09, 1.52, 21.99], [8.67, 8.32, 21.99], [1.17, 3.4, 21.99], [2.46, 4.91, 22.64], [7.37, 0.01, 22.63], [9.51, 2.44, 23.02], [0.36, 7.38, 23.01], [5.24, 7.39, 23.01], [4.58, 2.45, 23.0], [7.35, 4.89, 23.42], [2.48, 9.83, 23.35], [6.07, 3.39, 24.3], [3.73, 8.31, 24.12], [1.2, 1.48, 24.04], [8.7, 6.35, 24.19], [6.39, 8.85, 24.17], [8.28, 1.08, 24.2], [3.37, 3.83, 24.13], [1.56, 6.0, 24.22], [1.07, 8.65, 24.52], [5.99, 6.11, 24.58], [3.96, 1.16, 24.54], [8.72, 3.69, 24.66], [2.58, 2.36, 25.51], [2.42, 7.49, 25.54], [7.4, 7.56, 25.28], [7.39, 2.29, 25.5], [0.16, 5.18, 25.37], [4.9, 9.52, 25.54], [4.72, 4.61, 25.36], [0.05, 0.3, 25.45], [3.69, 6.07, 26.42], [8.75, 8.66, 26.23], [1.2, 3.74, 26.31], [5.97, 1.03, 26.92], [1.5, 1.09, 26.68], [3.51, 8.71, 26.72], [8.66, 1.47, 26.82], [0.84, 6.3, 26.99], [3.9, 3.4, 26.72], [6.22, 8.22, 26.78], [7.67, 9.57, 27.68], [2.58, 4.74, 27.58], [4.68, 7.4, 27.66], [0.39, 2.38, 27.67], [1.99, 3.19, 28.78], [5.8, 5.81, 28.52], [0.47, 7.69, 40.67], [1.19, 4.96, 40.67], [7.4, 7.49, 40.01], [2.36, 8.13, 40.23], [8.74, 0.11, 40.01], [4.34, 7.87, 39.67], [1.64, 9.8, 39.03], [9.26, 5.74, 38.9], [1.96, 6.96, 38.39], [1.13, 2.04, 38.53], [9.27, 8.23, 38.08], [1.56, 4.11, 37.87], [9.43, 1.25, 37.27], [3.66, 8.92, 37.09], [2.42, 1.61, 36.7], [2.44, 5.73, 36.68], [1.19, 8.91, 36.29], [0.35, 6.14, 36.1], [8.17, 9.05, 35.48], [5.41, 8.21, 35.31], [2.87, 6.97, 34.92], [8.56, 6.97, 34.91], [0.49, 0.82, 34.52], [3.25, 9.83, 34.38], [0.34, 7.81, 33.72], [1.19, 5.04, 33.52], [7.33, 7.41, 33.12], [2.43, 8.21, 33.17], [8.58, 0.1, 32.74], [4.5, 7.8, 32.59], [1.58, 9.81, 31.98], [9.29, 5.76, 31.72], [1.95, 6.98, 31.44], [1.17, 2.07, 31.33], [9.25, 8.23, 30.89], [1.63, 4.16, 30.7], [9.26, 1.16, 30.28], [3.76, 8.93, 30.01], [2.51, 1.58, 29.81], [2.32, 5.98, 29.53], [1.17, 9.08, 29.21], [0.4, 6.43, 28.9], [5.39, 2.77, 40.67], [6.11, 0.04, 40.67], [2.48, 2.57, 40.01], [7.28, 3.21, 40.23], [3.81, 5.03, 40.01], [9.26, 2.95, 39.67], [6.56, 4.88, 39.03], [4.34, 0.82, 38.9], [6.88, 2.04, 38.39], [6.05, 6.96, 38.53], [4.35, 3.31, 38.08], [6.48, 9.04, 37.87], [4.51, 6.17, 37.27], [8.58, 4.0, 37.09], [7.34, 6.54, 36.7], [7.36, 0.8, 36.68], [6.11, 3.99, 36.29], [5.28, 1.21, 36.1], [3.25, 4.12, 35.48], [0.49, 3.29, 35.31], [7.79, 2.05, 34.92], [3.63, 2.05, 34.91], [5.41, 5.74, 34.52], [8.18, 4.91, 34.36], [5.27, 2.89, 33.71], [6.11, 0.11, 33.54], [2.42, 2.51, 33.12], [7.37, 3.29, 33.17], [3.65, 5.02, 32.71], [9.43, 2.9, 32.56], [6.55, 4.88, 31.93], [4.37, 0.82, 31.79], [6.89, 2.04, 31.47], [6.06, 6.96, 31.35], [4.41, 3.29, 30.9], [6.52, 9.04, 30.75], [4.36, 6.08, 30.26], [8.69, 4.04, 29.87], [7.34, 6.53, 29.74], [7.24, 0.98, 29.59], [6.14, 4.0, 29.1], [5.4, 1.35, 28.85]], "relaxed_positions_A": [[8.49, 6.12, 7.33], [6.27, 3.73, 7.33], [5.44, 2.52, 8.49], [9.33, 7.32, 8.49], [2.46, 0.0, 8.9], [7.38, 4.93, 8.45], [1.29, 8.14, 9.18], [8.74, 3.51, 9.48], [6.02, 6.34, 9.48], [3.63, 1.71, 9.18], [8.37, 8.75, 9.48], [6.4, 1.09, 9.48], [6.05, 3.67, 10.0], [1.22, 0.99, 9.98], [8.71, 6.17, 10.0], [3.7, 8.85, 9.99], [7.26, 7.45, 10.65], [7.51, 2.39, 10.65], [2.5, 2.33, 10.85], [2.43, 7.51, 10.85], [5.04, 0.36, 10.76], [9.57, 4.61, 10.87], [9.73, 9.48, 10.76], [5.19, 5.23, 10.87], [8.82, 1.15, 11.74], [3.82, 3.74, 11.68], [5.95, 8.69, 11.74], [1.11, 6.1, 11.68], [3.43, 1.07, 12.06], [1.5, 8.77, 12.06], [6.5, 6.04, 12.14], [8.26, 3.8, 12.14], [3.78, 6.43, 11.99], [6.12, 1.5, 12.19], [8.65, 8.34, 12.19], [1.14, 3.41, 11.99], [2.46, 4.92, 12.8], [7.38, 9.84, 12.89], [9.48, 2.45, 13.22], [0.32, 7.38, 13.21], [5.28, 7.4, 13.22], [4.6, 2.46, 13.21], [7.38, 4.92, 13.62], [2.46, 0.0, 13.59], [6.09, 3.4, 14.28], [3.75, 8.32, 14.28], [1.17, 1.52, 14.28], [8.67, 6.44, 14.28], [6.44, 8.78, 14.38], [8.32, 1.07, 14.38], [3.4, 3.85, 14.38], [1.52, 5.99, 14.38], [1.07, 8.67, 14.74], [5.99, 6.09, 14.74], [3.85, 1.17, 14.74], [8.78, 3.75, 14.74], [2.46, 2.46, 15.67], [2.46, 7.38, 15.67], [7.38, 7.38, 15.67], [7.38, 2.46, 15.67], [0.0, 5.27, 15.67], [4.92, 9.49, 15.67], [4.92, 4.57, 15.67], [0.0, 0.35, 15.67], [3.85, 6.09, 16.61], [8.78, 8.67, 16.61], [1.07, 3.75, 16.61], [5.99, 1.17, 16.61], [8.32, 5.99, 16.96], [6.44, 3.85, 16.96], [1.52, 1.07, 16.96], [3.4, 8.78, 16.96], [8.67, 1.52, 17.07], [1.17, 6.44, 17.07], [3.75, 3.4, 17.07], [6.09, 8.32, 17.07], [7.38, 0.0, 17.78], [2.46, 4.92, 17.78], [4.57, 7.38, 18.13], [5.27, 2.46, 18.13], [0.35, 2.46, 18.13], [9.49, 7.38, 18.13], [2.46, 0.0, 18.49], [7.38, 4.92, 18.49], [1.17, 8.32, 19.2], [8.67, 3.4, 19.2], [6.09, 6.44, 19.2], [3.75, 1.52, 19.2], [1.52, 3.85, 19.3], [3.4, 5.99, 19.3], [8.32, 8.78, 19.3], [6.44, 1.07, 19.3], [5.99, 3.75, 19.66], [1.07, 1.17, 19.66], [8.78, 6.09, 19.66], [3.85, 8.67, 19.66], [7.38, 7.38, 20.59], [7.38, 2.46, 20.59], [2.46, 2.46, 20.59], [2.46, 7.38, 20.59], [4.92, 0.35, 20.59], [0.0, 4.57, 20.59], [0.0, 9.49, 20.59], [4.92, 5.27, 20.59], [8.78, 1.17, 21.53], [3.85, 3.75, 21.53], [5.99, 8.67, 21.53], [1.07, 6.09, 21.53], [3.4, 1.07, 21.88], [1.52, 8.78, 21.88], [6.44, 5.99, 21.88], [8.32, 3.85, 21.88], [3.75, 6.44, 21.99], [6.09, 1.52, 21.99], [8.67, 8.32, 21.99], [1.17, 3.4, 21.99], [2.46, 4.92, 22.68], [7.38, 0.01, 22.67], [9.5, 2.45, 23.07], [0.36, 7.37, 23.05], [5.25, 7.38, 23.05], [4.58, 2.45, 23.04], [7.36, 4.89, 23.46], [2.48, 9.82, 23.39], [6.08, 3.37, 24.29], [3.74, 8.3, 24.12], [1.19, 1.48, 24.05], [8.69, 6.36, 24.18], [6.42, 8.81, 24.17], [8.27, 1.08, 24.21], [3.4, 3.85, 24.15], [1.53, 5.98, 24.22], [1.07, 8.65, 24.52], [5.98, 6.09, 24.55], [3.94, 1.16, 24.53], [8.74, 3.7, 24.64], [2.57, 2.38, 25.53], [2.4, 7.46, 25.58], [7.4, 7.51, 25.36], [7.37, 2.3, 25.57], [0.11, 5.2, 25.45], [4.92, 9.51, 25.54], [4.77, 4.59, 25.43], [0.04, 0.32, 25.48], [3.72, 6.06, 26.42], [8.74, 8.68, 26.25], [1.2, 3.77, 26.32], [5.97, 1.04, 26.88], [1.5, 1.12, 26.69], [3.5, 8.72, 26.7], [8.68, 1.47, 26.82], [0.96, 6.34, 26.98], [3.89, 3.38, 26.75], [6.18, 8.23, 26.77], [7.64, 9.57, 27.71], [2.57, 4.77, 27.59], [4.66, 7.43, 27.68], [0.37, 2.43, 27.69], [2.01, 3.22, 28.8], [5.73, 5.83, 28.55], [0.46, 7.73, 40.69], [1.18, 5.0, 40.7], [7.39, 7.53, 40.04], [2.35, 8.17, 40.26], [8.73, 0.15, 40.04], [4.33, 7.92, 39.7], [1.63, 9.84, 39.06], [9.25, 5.78, 38.93], [1.95, 7.01, 38.42], [1.12, 2.08, 38.56], [9.26, 8.28, 38.11], [1.55, 4.16, 37.9], [9.42, 1.29, 37.3], [3.65, 8.96, 37.12], [2.41, 1.66, 36.73], [2.43, 5.77, 36.71], [1.18, 8.95, 36.32], [0.35, 6.18, 36.12], [8.16, 9.09, 35.51], [5.41, 8.25, 35.34], [2.86, 7.01, 34.94], [8.55, 7.01, 34.94], [0.48, 0.86, 34.55], [3.25, 9.88, 34.39], [0.35, 7.86, 33.75], [1.18, 5.09, 33.54], [7.34, 7.45, 33.14], [2.44, 8.26, 33.17], [8.56, 0.14, 32.76], [4.49, 7.83, 32.59], [1.57, 9.87, 31.99], [9.29, 5.79, 31.72], [1.93, 7.04, 31.44], [1.16, 2.12, 31.33], [9.24, 8.28, 30.89], [1.64, 4.21, 30.67], [9.25, 1.2, 30.3], [3.74, 8.96, 30.0], [2.49, 1.61, 29.8], [2.35, 6.07, 29.51], [1.15, 9.11, 29.23], [0.4, 6.46, 28.91], [5.38, 2.81, 40.69], [6.1, 0.08, 40.7], [2.47, 2.61, 40.04], [7.27, 3.25, 40.26], [3.81, 5.07, 40.04], [9.25, 3.0, 39.7], [6.55, 4.92, 39.06], [4.33, 0.86, 38.93], [6.87, 2.09, 38.42], [6.04, 7.01, 38.56], [4.34, 3.36, 38.11], [6.47, 9.08, 37.9], [4.5, 6.21, 37.3], [8.57, 4.04, 37.12], [7.33, 6.58, 36.73], [7.35, 0.85, 36.71], [6.1, 4.03, 36.32], [5.27, 1.26, 36.12], [3.24, 4.17, 35.51], [0.48, 3.33, 35.34], [7.78, 2.09, 34.94], [3.63, 2.09, 34.94], [5.4, 5.78, 34.55], [8.18, 4.95, 34.38], [5.26, 2.94, 33.73], [6.11, 0.17, 33.56], [2.44, 2.54, 33.11], [7.37, 3.34, 33.17], [3.65, 5.06, 32.75], [9.42, 2.93, 32.57], [6.56, 4.94, 31.94], [4.37, 0.87, 31.78], [6.87, 2.09, 31.48], [6.07, 7.03, 31.34], [4.42, 3.34, 30.9], [6.52, 9.1, 30.75], [4.36, 6.13, 30.28], [8.69, 4.06, 29.87], [7.33, 6.57, 29.72], [7.26, 1.07, 29.56], [6.15, 4.06, 29.07], [5.4, 1.44, 28.82]], "largest_force_eV_per_A": 0.017}, "notes_on_the_results": {"warnings": ["Sc₂O₃'s bare levels, and so the dipole, are those of its partly filled plane, and may be far from a real surface's. So may the line-up, where the crystals hardly bond.", "The joined cell has rearranged, moving an atom of O in Sc₂O₃ by 2.4 Å, and another search could end elsewhere.", "The crystals have begun to react or mix, and the values include that. These atoms have lost at least half of their shortest bonds to their own crystal, and are bonded to the other: 1 O of Sc₂O₃ (from Sc to Al)."]}, "run_times": ["structure search with the learned potential PET-MAD and D3 (244 atoms): 1,540 s on 16 vCPUs (AMD EPYC).", "r²SCAN+rVV10 potentials and edges of a bulk crystal in our DFT code (40 atoms): 10 s on 16 vCPUs (Intel Xeon).", "HSE06 band edges of a bulk crystal in our DFT code (40 atoms): 41 s on 60 vCPUs (AMD EPYC).", "r²SCAN+rVV10 relaxation of a slab in our DFT code, 8 runs (84 to 244 atoms): 152 to 1,949 s each on 16 vCPUs (AMD EPYC, Intel Xeon).", "r²SCAN+rVV10 single point of a slab in our DFT code, 3 runs (244 atoms): 524 to 1,089 s each on 60 vCPUs (Intel Xeon).", "r²SCAN+rVV10 single point of a slab in our DFT code, 5 runs (84 to 160 atoms): 98 to 392 s each on 16 vCPUs (AMD EPYC, Intel Xeon)."]}